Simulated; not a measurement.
{"material": "P6/mmm TiB₂(0001) on I-42d ZnSiAs₂(110)", "family": "metals on semiconductors and insulators", "design": {"substrate": "ZnSiAs2", "film": "TiB2", "fit": 1}, "method": "One abrupt interface between two stoichiometric slabs in vacuum, at 0 K, with the film strained to the substrate. Indices are on the axes of each space group's standard setting. Each crystal was relaxed beforehand in r²SCAN+rVV10 in VASP. The learned potential PET-MAD ranked its faces and endings, and with D3 chose the arrangement, and but for magnetic metals and some other magnets set the film's thinning and inner displacements and each slab's far face, which DFT holds as they are. r²SCAN+rVV10 in our DFT code (PAW, 480 eV, dipole correction) relaxed up to 6 Å on each side of the interface, and the same atoms of each slab alone, for up to three pairs of endings. The values are those of the pair with the highest work of separation less the cost of its two cuts, which is the potential's less what the bare slabs gain in DFT. Band edges are those of the unstrained bulk crystals in HSE06, plus any spin–orbit shift from r²SCAN in VASP, lined up by the atoms' potentials in each slab's middle, and followed to the interface along any field there.", "check_against_measurements": {"summary": "The barriers were compared with published measurements on 249 pairs, whatever face was measured and with a pair's two barriers related by its measured gap, and were 0.45 eV off for electrons and 0.53 for holes (root mean square), with the largest misses on wide gaps. Their differences between two substrates under one metal beat predicting none, though for electrons only narrowly without the gaps of over 5 eV, but those between two metals on one substrate didn't: they were 0.44 eV off against 0.38, though 70% of those measured at 0.2 eV or more had the right sign. The works were compared with those of 62 pairs, mostly from liquid drops on ceramics or glass and then raised by 28% (the median by which the solid metals' calculated surface energies exceed their liquids' measured surface tensions), and were 0.76 J/m² too high on average, most of all on nitrides, SiC and diamond, and their differences were worse than predicting none (1.04 against 0.54 J/m²). The dipole is unchecked. Where two metals' barriers were calculated to differ by 0.65 eV or more, the measured difference was typically a third of that, so a ranking of metals is the calculation's, and may not hold in real contacts. The 25 electron barriers that were calculated at 0.6 eV or less, with 1.5 eV or more for holes, were 0.5 eV too low on average. About a fifth of the library was added after this comparison: most of its magnets, ordered alloys and semimetals, every crystal of over 24 atoms, and those with Pr, Nd or a noble gas. Eleven electron barriers with those metals, seven of them Cr's, were then 0.77 eV off, or 0.43 without Cr on BN, which was 2.2 eV too low. Three more were stopped unfinished.", "properties": {"electron barrier": {"bar": "missed, with an error in a change of substrate of 0.63 eV, against a bar of 0.40 and 1.31 for predicting no change", "least_change_taken_as_resolved": "0.65 eV"}, "hole barrier": {"bar": "missed, with an error in a change of substrate of 0.80 eV, against a bar of 0.40 and 1.71 for predicting no change", "least_change_taken_as_resolved": "0.8 eV"}}, "failed": {"a barrier's change between two metals on one substrate": "an error of 0.44 eV, against a bar of 0.40 and 0.38 for predicting no change", "work of separation": "an error in a change of 1.04 J/m², against a bar of 0.45 and 0.54 for predicting no change"}}, "known_limit": "Against measurements of liquid metals on crystals with a gap, this method's works of separation did worse than predicting no change. They are those of ideal, clean faces, and can be many times the measured ones, above all on diamond, SiC and nitrides. Our DFT code often warns that a k-mesh, which is shifted off Γ, lacks the crystal's symmetry. For 107 bulk crystals with that warning, the HSE06 gaps were within 0.1 eV of VASP's. Its effect on the slabs is untested.", "warnings": ["Nothing tests how far the two crystals would react in time, or whether this interface could be grown. Other faces, endings or oxygen contents can give very different values."], "caution": "Some of these results are doubtful; see the notes after them.", "substrate": {"formula": "ZnSiAs2", "space_group": "I-42d", "lattice_lengths_A": [5.592, 5.592, 10.902], "face": "(110)", "cells_in_the_ending": 1, "outer_planes_before_relaxing": "ZnSiAs₂, ZnSiAs₂ at 2.0 Å", "on_the_relaxed_bare_face": "each element's outermost atom lies at a depth of 0.0 Å for As, 0.8 Å for Zn and 0.9 Å for Si", "hse06_gap_eV": 1.69, "r2scan_rvv10_gap_without_spin_orbit_coupling_eV": 1.37, "spin_orbit_coupling_included": true, "bare_ionisation_energy_eV": 5.37, "bare_electron_affinity_eV": 3.68}, "film": {"formula": "TiB2", "space_group": "P6/mmm", "lattice_lengths_A": [3.026, 3.026, 3.219], "face": "(0001)", "cells_in_the_ending": 1, "outer_planes_before_relaxing": "Ti, B₂ at 1.6 Å", "on_the_relaxed_bare_face": "each element's outermost atom lies at a depth of 0.0 Å for Ti and 1.5 Å for B", "note": "The lattice lengths are the unstrained crystal's, and the bare levels the strained film's.", "bare_work_function_eV": 4.88}, "fit": "11 cells of TiB₂(0001) on 2 of ZnSiAs₂(110), with [5-4-10] along [1-10], in 86.2 Å² and 228 atoms; the film is strained by +2.1% and −3.2% in the plane and +0.3% along its normal", "values": {"electron_barrier_eV": 0.82, "hole_barrier_eV": 0.87, "work_of_separation_J_per_m2": 3.41, "shortest_distance_across_A": 2.43, "interface_dipole_eV": 0.38}, "standard_errors": {}, "definitions": {"electron_barrier_eV": "The substrate's conduction edge less the Fermi level.", "hole_barrier_eV": "The Fermi level less the substrate's valence edge.", "work_of_separation_J_per_m2": "The energy to part the interface into two relaxed slabs, with the film still strained.", "shortest_distance_across_A": "The shortest distance between an atom of the substrate and one of the film.", "interface_dipole_eV": "How far joining raises the film's levels against the substrate's, from where a common vacuum level puts them."}, "search": ["the learned potential PET-MAD, with D3's dispersion, relaxed 32 placings of 2 pairs of endings, and has a work of separation of 3.62 J/m² for this one", "ZnSiAs₂ ends, before relaxing and in one cell of its face, in ZnSiAs₂, ZnSiAs₂ at 2.0 Å", "TiB₂ ends, before relaxing and in one cell of its face, in Ti, B₂ at 1.6 Å"], "other_endings": [], "bonding": "shortest distance across 2.43 Å (Ti–Si, the film's atom first); contacts within 1.17 times their covalent radii and 0.7 Å of both atoms' shortest: Ti–Si 7.0 per nm² at 2.43–3.10 Å, Ti–As 13.9 per nm² at 2.44–2.77 Å, Ti–Zn 7.0 per nm² at 2.56–3.10 Å", "structure": {"cell_A": [[4.643, 6.401, 0.0], [-8.825, 6.401, 0.0], [0.0, 0.0, 50.4]], "symbols": "As Zn Si As As Zn Si As As Zn Si As As Zn Si As As Zn Si As As Zn Si As As Zn Si As As Zn Si As As Zn Si As As Zn Si As As Zn Si As As Zn Si As As Zn Si As As Zn Si As As Zn Si As As Zn Si As As Zn Si As As Zn Si As As Zn Si As As Zn Si As As Zn Si As As Zn Si As As Zn Si As As Zn Si As B B Ti B B Ti B B Ti B B Ti B B Ti B B Ti B B Ti B B Ti B B Ti B B Ti B B Ti B B Ti B B Ti B B Ti B B Ti B B Ti B B Ti B B Ti B B Ti B B Ti B B Ti B B Ti B B Ti B B Ti B B Ti B B Ti B B Ti B B Ti B B Ti B B Ti B B Ti B B Ti B B Ti B B Ti B B Ti B B Ti B B Ti B B Ti B B Ti B B Ti B B Ti B B Ti B B Ti B B Ti", "substrate_atoms": 96, "positions_from_the_learned_potential_A": [[1.37, 3.94, 7.51], [-2.8, 9.41, 8.31], [-5.17, 6.02, 8.33], [-3.1, 7.0, 7.82], [-6.55, 7.2, 9.81], [2.26, 3.27, 9.76], [-2.06, 6.39, 9.84], [-4.23, 10.42, 9.95], [-3.14, 7.22, 11.8], [-5.44, 6.41, 11.87], [-3.14, 9.58, 11.86], [1.19, 3.96, 11.88], [-4.27, 10.36, 13.78], [-2.09, 6.4, 13.83], [2.32, 3.2, 13.83], [-6.53, 7.24, 13.88], [1.25, 4.04, 15.75], [-3.14, 9.6, 15.8], [-5.46, 6.4, 15.8], [-3.22, 7.16, 15.85], [-6.59, 7.16, 17.73], [2.32, 3.2, 17.78], [-2.09, 6.4, 17.78], [-4.21, 10.44, 17.83], [-3.16, 7.24, 19.71], [-5.46, 6.4, 19.76], [-3.14, 9.6, 19.76], [1.19, 3.96, 19.81], [-4.27, 10.36, 21.68], [-2.09, 6.4, 21.73], [2.32, 3.2, 21.73], [-6.53, 7.24, 21.78], [1.25, 4.04, 23.66], [-3.14, 9.6, 23.71], [-5.46, 6.4, 23.71], [-3.22, 7.16, 23.76], [-6.59, 7.19, 25.63], [-6.49, 9.62, 25.64], [-2.05, 6.37, 25.64], [-4.24, 10.47, 25.73], [-3.17, 7.18, 27.52], [-5.44, 6.25, 27.52], [-3.28, 9.54, 27.66], [1.22, 4.04, 27.62], [-4.45, 9.61, 29.76], [-8.26, 7.14, 29.62], [1.7, 3.23, 29.75], [-5.71, 6.38, 29.91], [-5.36, 3.94, 7.51], [-0.71, 3.01, 8.31], [1.56, 6.02, 8.33], [3.63, 7.0, 7.82], [0.18, 7.2, 9.81], [-4.47, 3.27, 9.76], [-8.79, 6.39, 9.84], [-2.14, 4.02, 9.95], [-1.05, 0.82, 11.8], [1.29, 6.41, 11.87], [-1.05, 3.18, 11.86], [-0.9, 10.36, 11.88], [-2.18, 3.96, 13.78], [4.64, 6.4, 13.83], [0.23, 9.6, 13.83], [0.2, 7.24, 13.88], [-5.49, 4.04, 15.75], [-1.05, 3.2, 15.8], [1.28, 6.4, 15.8], [3.51, 7.16, 15.85], [0.14, 7.16, 17.73], [-4.41, 3.2, 17.78], [4.64, 6.4, 17.78], [-2.12, 4.04, 17.83], [-1.07, 0.84, 19.71], [1.28, 6.4, 19.76], [-1.05, 3.2, 19.76], [-0.9, 10.36, 19.81], [-2.18, 3.96, 21.68], [4.64, 6.4, 21.73], [0.23, 9.6, 21.73], [0.2, 7.24, 21.78], [-5.49, 4.04, 23.66], [-1.05, 3.2, 23.71], [1.28, 6.4, 23.71], [3.51, 7.16, 23.76], [0.18, 7.14, 25.65], [0.22, 9.55, 25.65], [-0.0, 0.04, 25.7], [-2.16, 4.02, 25.78], [-0.96, 0.89, 27.72], [1.34, 6.47, 27.71], [-0.98, 3.3, 27.68], [-1.04, 10.25, 27.59], [-1.53, 4.05, 29.85], [-2.1, 7.06, 29.66], [-0.45, 9.79, 29.81], [0.65, 7.6, 29.78], [-4.76, 11.35, 42.89], [-4.39, 9.6, 42.89], [-6.01, 10.18, 41.38], [-4.76, 11.35, 39.74], [-4.39, 9.61, 39.74], [-6.01, 10.19, 38.13], [-4.75, 11.35, 36.52], [-4.39, 9.61, 36.52], [-6.0, 10.19, 34.92], [-4.74, 11.36, 33.31], [-4.37, 9.61, 33.3], [-5.97, 10.23, 31.82], [-6.53, 5.53, 42.89], [-1.52, 10.18, 42.89], [-3.14, 10.76, 41.38], [-6.53, 5.53, 39.74], [-1.52, 10.19, 39.74], [-3.14, 10.77, 38.13], [-6.53, 5.53, 36.52], [-1.52, 10.19, 36.52], [-3.13, 10.77, 34.91], [-6.53, 5.54, 33.32], [-1.52, 10.18, 33.3], [-3.11, 10.83, 31.68], [-5.64, 8.44, 42.89], [-5.27, 6.69, 42.89], [-6.89, 7.27, 41.38], [-5.64, 8.44, 39.74], [-5.28, 6.7, 39.74], [-6.89, 7.28, 38.13], [-5.64, 8.44, 36.52], [-5.27, 6.7, 36.52], [-6.89, 7.28, 34.92], [-5.63, 8.45, 33.31], [-5.28, 6.71, 33.33], [-6.93, 7.34, 31.81], [0.1, 9.6, 42.89], [0.47, 7.86, 42.89], [-1.15, 8.44, 41.38], [0.1, 9.6, 39.74], [0.47, 7.86, 39.74], [-1.15, 8.44, 38.13], [0.1, 9.6, 36.52], [0.47, 7.86, 36.52], [-1.15, 8.44, 34.92], [0.1, 9.59, 33.32], [0.46, 7.85, 33.31], [-1.15, 8.38, 31.77], [-3.66, 6.11, 42.89], [-3.29, 4.36, 42.89], [-4.91, 4.95, 41.38], [-3.66, 6.11, 39.74], [-3.29, 4.37, 39.74], [-4.91, 4.95, 38.13], [-3.66, 6.11, 36.52], [-3.29, 4.37, 36.52], [-4.91, 4.95, 34.92], [-3.66, 6.11, 33.31], [-3.29, 4.36, 33.31], [-4.9, 4.94, 31.8], [-2.77, 9.02, 42.89], [-2.4, 7.27, 42.89], [-4.02, 7.86, 41.38], [-2.77, 9.02, 39.74], [-2.4, 7.28, 39.74], [-4.02, 7.86, 38.13], [-2.77, 9.02, 36.52], [-2.4, 7.28, 36.52], [-4.02, 7.86, 34.91], [-2.77, 9.02, 33.27], [-2.41, 7.27, 33.32], [-4.03, 7.81, 31.68], [2.08, 7.27, 42.89], [2.45, 5.53, 42.89], [0.83, 6.11, 41.38], [2.08, 7.27, 39.74], [2.45, 5.53, 39.74], [0.83, 6.11, 38.13], [2.09, 7.27, 36.52], [2.45, 5.53, 36.52], [0.83, 6.11, 34.92], [2.07, 7.27, 33.3], [2.45, 5.54, 33.33], [0.83, 6.04, 31.75], [-1.67, 3.78, 42.89], [-1.31, 2.04, 42.89], [-2.93, 2.62, 41.38], [-1.67, 3.78, 39.74], [-1.31, 2.04, 39.74], [-2.92, 2.62, 38.13], [-1.67, 3.78, 36.52], [-1.31, 2.04, 36.52], [-2.93, 2.62, 34.91], [-1.67, 3.77, 33.31], [-1.32, 2.04, 33.3], [-2.95, 2.66, 31.69], [-0.79, 6.69, 42.89], [-0.42, 4.95, 42.89], [-2.04, 5.53, 41.38], [-0.79, 6.69, 39.74], [-0.42, 4.95, 39.74], [-2.04, 5.53, 38.13], [-0.78, 6.69, 36.52], [-0.42, 4.95, 36.52], [-2.04, 5.52, 34.92], [-0.78, 6.68, 33.31], [-0.42, 4.93, 33.32], [-2.05, 5.52, 31.81], [0.31, 1.45, 42.89], [-8.15, 6.11, 42.89], [3.7, 6.69, 41.38], [0.31, 1.45, 39.74], [-8.15, 6.11, 39.74], [3.7, 6.69, 38.13], [0.31, 1.45, 36.52], [-8.15, 6.12, 36.52], [3.7, 6.7, 34.92], [0.3, 1.46, 33.34], [-8.14, 6.12, 33.32], [3.67, 6.7, 31.8], [1.2, 4.36, 42.89], [1.57, 2.62, 42.89], [-0.05, 3.2, 41.38], [1.2, 4.36, 39.74], [1.56, 2.62, 39.74], [-0.05, 3.2, 38.13], [1.2, 4.36, 36.52], [1.57, 2.62, 36.52], [-0.06, 3.2, 34.92], [1.2, 4.36, 33.32], [1.57, 2.63, 33.34], [-0.02, 3.16, 31.74]], "relaxed_positions_A": [[1.37, 3.94, 7.51], [-2.8, 9.41, 8.31], [-5.17, 6.02, 8.33], [-3.1, 7.0, 7.82], [-6.55, 7.2, 9.81], [2.26, 3.27, 9.76], [-2.06, 6.39, 9.84], [-4.23, 10.42, 9.95], [-3.14, 7.22, 11.8], [-5.44, 6.41, 11.87], [-3.14, 9.58, 11.86], [1.19, 3.96, 11.88], [-4.27, 10.36, 13.78], [-2.09, 6.4, 13.83], [2.32, 3.2, 13.83], [-6.53, 7.24, 13.88], [1.25, 4.04, 15.75], [-3.14, 9.6, 15.8], [-5.46, 6.4, 15.8], [-3.22, 7.16, 15.85], [-6.59, 7.16, 17.73], [2.32, 3.2, 17.78], [-2.09, 6.4, 17.78], [-4.21, 10.44, 17.83], [-3.16, 7.24, 19.71], [-5.46, 6.4, 19.76], [-3.14, 9.6, 19.76], [1.19, 3.96, 19.81], [-4.27, 10.36, 21.68], [-2.09, 6.4, 21.73], [2.32, 3.2, 21.73], [-6.53, 7.24, 21.78], [1.25, 4.04, 23.66], [-3.14, 9.6, 23.71], [-5.46, 6.4, 23.71], [-3.22, 7.16, 23.76], [-6.58, 7.18, 25.65], [-6.45, 9.6, 25.65], [-2.05, 6.39, 25.65], [-4.21, 10.47, 25.77], [-3.16, 7.16, 27.53], [-5.43, 6.23, 27.57], [-3.25, 9.53, 27.72], [1.22, 4.12, 27.59], [-4.37, 9.65, 29.85], [-8.25, 7.28, 29.7], [1.45, 3.68, 29.84], [-5.64, 6.47, 29.97], [-5.36, 3.94, 7.51], [-0.71, 3.01, 8.31], [1.56, 6.02, 8.33], [3.63, 7.0, 7.82], [0.18, 7.2, 9.81], [-4.47, 3.27, 9.76], [-8.79, 6.39, 9.84], [-2.14, 4.02, 9.95], [-1.05, 0.82, 11.8], [1.29, 6.41, 11.87], [-1.05, 3.18, 11.86], [-0.9, 10.36, 11.88], [-2.18, 3.96, 13.78], [4.64, 6.4, 13.83], [0.23, 9.6, 13.83], [0.2, 7.24, 13.88], [-5.49, 4.04, 15.75], [-1.05, 3.2, 15.8], [1.28, 6.4, 15.8], [3.51, 7.16, 15.85], [0.14, 7.16, 17.73], [-4.41, 3.2, 17.78], [4.64, 6.4, 17.78], [-2.12, 4.04, 17.83], [-1.07, 0.84, 19.71], [1.28, 6.4, 19.76], [-1.05, 3.2, 19.76], [-0.9, 10.36, 19.81], [-2.18, 3.96, 21.68], [4.64, 6.4, 21.73], [0.23, 9.6, 21.73], [0.2, 7.24, 21.78], [-5.49, 4.04, 23.66], [-1.05, 3.2, 23.71], [1.28, 6.4, 23.71], [3.51, 7.16, 23.76], [0.17, 7.17, 25.62], [0.21, 9.58, 25.67], [0.0, 0.03, 25.72], [-2.17, 4.04, 25.75], [-0.92, 0.92, 27.73], [1.34, 6.56, 27.68], [-0.97, 3.32, 27.64], [-1.01, 10.23, 27.66], [-1.52, 3.95, 29.88], [-2.14, 6.91, 29.7], [-0.36, 9.78, 29.87], [0.57, 7.54, 29.81], [-4.76, 11.27, 42.98], [-4.4, 9.52, 42.98], [-6.01, 10.1, 41.47], [-4.76, 11.27, 39.83], [-4.4, 9.53, 39.83], [-6.01, 10.11, 38.22], [-4.76, 11.27, 36.61], [-4.39, 9.53, 36.61], [-6.01, 10.11, 34.99], [-4.75, 11.26, 33.37], [-4.38, 9.53, 33.37], [-5.99, 10.12, 31.85], [-6.54, 5.45, 42.98], [-1.52, 10.1, 42.98], [-3.14, 10.69, 41.47], [-6.53, 5.45, 39.83], [-1.52, 10.11, 39.83], [-3.14, 10.69, 38.22], [-6.53, 5.45, 36.61], [-1.52, 10.11, 36.61], [-3.14, 10.69, 34.99], [-6.53, 5.45, 33.39], [-1.52, 10.11, 33.37], [-3.11, 10.71, 31.78], [-5.65, 8.36, 42.98], [-5.28, 6.61, 42.98], [-6.9, 7.19, 41.47], [-5.65, 8.36, 39.83], [-5.28, 6.62, 39.83], [-6.9, 7.2, 38.22], [-5.65, 8.36, 36.61], [-5.28, 6.62, 36.61], [-6.9, 7.2, 35.0], [-5.64, 8.36, 33.36], [-5.28, 6.63, 33.4], [-6.94, 7.21, 31.9], [0.09, 9.52, 42.98], [0.46, 7.78, 42.98], [-1.16, 8.36, 41.47], [0.09, 9.52, 39.83], [0.46, 7.78, 39.83], [-1.16, 8.36, 38.22], [0.09, 9.52, 36.61], [0.46, 7.78, 36.61], [-1.16, 8.36, 34.99], [0.09, 9.51, 33.37], [0.46, 7.78, 33.36], [-1.16, 8.32, 31.82], [-3.67, 6.03, 42.98], [-3.3, 4.28, 42.98], [-4.92, 4.87, 41.47], [-3.66, 6.03, 39.83], [-3.3, 4.29, 39.83], [-4.91, 4.87, 38.22], [-3.66, 6.03, 36.61], [-3.3, 4.29, 36.61], [-4.91, 4.87, 35.0], [-3.66, 6.03, 33.38], [-3.3, 4.28, 33.38], [-4.91, 4.88, 31.86], [-2.78, 8.94, 42.98], [-2.41, 7.19, 42.98], [-4.03, 7.78, 41.47], [-2.78, 8.94, 39.83], [-2.41, 7.2, 39.83], [-4.03, 7.78, 38.22], [-2.78, 8.94, 36.61], [-2.41, 7.2, 36.61], [-4.02, 7.78, 34.99], [-2.77, 8.94, 33.34], [-2.41, 7.2, 33.38], [-4.03, 7.76, 31.76], [2.08, 7.19, 42.98], [2.44, 5.45, 42.98], [0.83, 6.03, 41.47], [2.08, 7.19, 39.83], [2.44, 5.45, 39.83], [0.83, 6.03, 38.22], [2.08, 7.19, 36.61], [2.45, 5.45, 36.61], [0.83, 6.03, 34.99], [2.07, 7.19, 33.36], [2.45, 5.45, 33.37], [0.84, 6.0, 31.81], [-1.68, 3.7, 42.98], [-1.31, 1.96, 42.98], [-2.93, 2.54, 41.47], [-1.68, 3.7, 39.83], [-1.31, 1.96, 39.83], [-2.93, 2.54, 38.22], [-1.68, 3.7, 36.61], [-1.31, 1.96, 36.61], [-2.93, 2.53, 34.98], [-1.68, 3.69, 33.38], [-1.33, 1.96, 33.36], [-2.95, 2.58, 31.75], [-0.79, 6.61, 42.98], [-0.43, 4.87, 42.98], [-2.05, 5.45, 41.47], [-0.79, 6.61, 39.83], [-0.43, 4.87, 39.83], [-2.04, 5.45, 38.22], [-0.79, 6.61, 36.61], [-0.43, 4.87, 36.61], [-2.04, 5.45, 34.99], [-0.79, 6.6, 33.36], [-0.42, 4.86, 33.37], [-2.06, 5.45, 31.86], [0.3, 1.37, 42.98], [-8.15, 6.03, 42.98], [3.7, 6.61, 41.47], [0.31, 1.37, 39.83], [-8.15, 6.03, 39.83], [3.7, 6.61, 38.22], [0.31, 1.37, 36.61], [-8.15, 6.04, 36.61], [3.69, 6.61, 35.0], [0.29, 1.37, 33.4], [-8.15, 6.04, 33.39], [3.7, 6.61, 31.85], [1.19, 4.28, 42.98], [1.56, 2.54, 42.98], [-0.06, 3.12, 41.47], [1.19, 4.28, 39.83], [1.56, 2.54, 39.83], [-0.06, 3.12, 38.22], [1.19, 4.28, 36.61], [1.56, 2.54, 36.61], [-0.06, 3.12, 34.99], [1.19, 4.27, 33.39], [1.56, 2.55, 33.4], [-0.05, 3.07, 31.81]], "largest_force_eV_per_A": 0.071}, "notes_on_the_results": {"warnings": ["The joined cell has rearranged, moving an atom of As in ZnSiAs₂ by 1.2 Å, and another search could end elsewhere."]}, "run_times": ["structure search with the learned potential PET-MAD and D3 (228 atoms): 322 s on 16 vCPUs (AMD EPYC).", "r²SCAN+rVV10 potentials and edges of a bulk crystal in our DFT code (8 atoms): 8 s on 16 vCPUs (AMD EPYC).", "HSE06 band edges of a bulk crystal in our DFT code (8 atoms): 18 s on 16 vCPUs (Intel Xeon).", "r²SCAN+rVV10 relaxation of a slab in our DFT code, 3 runs (96 to 228 atoms): 59 to 1,574 s each on 16 vCPUs (Intel Xeon).", "r²SCAN+rVV10 single point of a slab in our DFT code (228 atoms): 559 s on 60 vCPUs (Intel Xeon).", "r²SCAN+rVV10 single point of a slab in our DFT code, 2 runs (96 to 132 atoms): 73 to 215 s each on 16 vCPUs (Intel Xeon)."]}